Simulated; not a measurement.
{"material": "I4/mcm Hf₂Ge(112) on P6₃mc BeO(0001)A", "family": "metals on semiconductors and insulators", "design": {"substrate": "BeO", "film": "Hf2Ge", "fit": 1}, "method": "One abrupt interface between two stoichiometric slabs in vacuum, at 0 K, with the film strained to the substrate. Indices are on the axes of each space group's standard setting. Each crystal was relaxed beforehand in r²SCAN+rVV10 in VASP. The learned potential PET-MAD ranked its faces and endings, and with D3 chose the arrangement, and but for magnetic metals and some other magnets set the film's thinning and inner displacements and each slab's far face, which DFT holds as they are. r²SCAN+rVV10 in our DFT code (PAW, 480 eV, dipole correction) relaxed up to 6 Å on each side of the interface, and the same atoms of each slab alone, for up to three pairs of endings. The values are those of the pair with the highest work of separation less the cost of its two cuts, which is the potential's less what the bare slabs gain in DFT. Band edges are those of the unstrained bulk crystals in HSE06, plus any spin–orbit shift from r²SCAN in VASP, lined up by the atoms' potentials in each slab's middle, and followed to the interface along any field there.", "check_against_measurements": {"summary": "The barriers were compared with published measurements on 249 pairs, whatever face was measured and with a pair's two barriers related by its measured gap, and were 0.45 eV off for electrons and 0.53 for holes (root mean square), with the largest misses on wide gaps. Their differences between two substrates under one metal beat predicting none, though for electrons only narrowly without the gaps of over 5 eV, but those between two metals on one substrate didn't: they were 0.44 eV off against 0.38, though 70% of those measured at 0.2 eV or more had the right sign. The works were compared with those of 62 pairs, mostly from liquid drops on ceramics or glass and then raised by 28% (the median by which the solid metals' calculated surface energies exceed their liquids' measured surface tensions), and were 0.76 J/m² too high on average, most of all on nitrides, SiC and diamond, and their differences were worse than predicting none (1.04 against 0.54 J/m²). The dipole is unchecked. Where two metals' barriers were calculated to differ by 0.65 eV or more, the measured difference was typically a third of that, so a ranking of metals is the calculation's, and may not hold in real contacts. The 25 electron barriers that were calculated at 0.6 eV or less, with 1.5 eV or more for holes, were 0.5 eV too low on average. About a fifth of the library was added after this comparison: most of its magnets, ordered alloys and semimetals, every crystal of over 24 atoms, and those with Pr, Nd or a noble gas. Eleven electron barriers with those metals, seven of them Cr's, were then 0.77 eV off, or 0.43 without Cr on BN, which was 2.2 eV too low. Three more were stopped unfinished.", "properties": {"electron barrier": {"bar": "missed, with an error in a change of substrate of 0.63 eV, against a bar of 0.40 and 1.31 for predicting no change", "least_change_taken_as_resolved": "0.65 eV"}, "hole barrier": {"bar": "missed, with an error in a change of substrate of 0.80 eV, against a bar of 0.40 and 1.71 for predicting no change", "least_change_taken_as_resolved": "0.8 eV"}}, "failed": {"a barrier's change between two metals on one substrate": "an error of 0.44 eV, against a bar of 0.40 and 0.38 for predicting no change", "work of separation": "an error in a change of 1.04 J/m², against a bar of 0.45 and 0.54 for predicting no change"}}, "known_limit": "Against measurements of liquid metals on crystals with a gap, this method's works of separation did worse than predicting no change. They are those of ideal, clean faces, and can be many times the measured ones, above all on diamond, SiC and nitrides.", "warnings": ["Nothing tests how far the two crystals would react in time, or whether this interface could be grown. Other faces, endings or oxygen contents can give very different values."], "caution": "Some of these results are doubtful; see the notes after them.", "substrate": {"formula": "BeO", "space_group": "P6_3mc", "lattice_lengths_A": [2.689, 2.689, 4.366], "face": "(0001)A", "cells_in_the_ending": 4, "outer_planes_before_relaxing": "Be₃, O₄ at 0.5 Å, Be₄ at 2.2 Å, O₄ at 2.7 Å", "on_the_relaxed_bare_face": "each element's outermost atom lies at a depth of 0.0 Å for Be and 0.2 Å for O", "hse06_gap_eV": 9.59, "r2scan_rvv10_gap_without_spin_orbit_coupling_eV": 8.51, "spin_orbit_coupling_included": false, "bare_ionisation_energy_eV": 7.41, "bare_electron_affinity_eV": -2.18}, "film": {"formula": "Hf2Ge", "space_group": "I4/mcm", "lattice_lengths_A": [6.576, 6.576, 5.258], "face": "(112)", "cells_in_the_ending": 1, "outer_planes_before_relaxing": "Hf, Hf at 0.9 Å, Hf₂Ge₂ at 1.6 Å, Hf at 2.3 Å", "on_the_relaxed_bare_face": "each element's outermost atom lies at a depth of 0.0 Å for Hf and 1.1 Å for Ge", "note": "The lattice lengths are the unstrained crystal's, and the bare levels the strained film's.", "bare_work_function_eV": 3.25}, "fit": "1 cell of Hf₂Ge(112) on 8 of BeO(0001)A, with [11-1] along [11-20], in 50.1 Å² and 180 atoms; the film is strained by +0.7% and +0.1% in the plane and +0.0% along its normal", "values": {"electron_barrier_eV": 4.75, "hole_barrier_eV": 4.85, "work_of_separation_J_per_m2": 2.35, "shortest_distance_across_A": 2.16, "interface_dipole_eV": 0.69}, "standard_errors": {"electron_barrier_eV": 0.16, "hole_barrier_eV": 0.16, "interface_dipole_eV": 0.16}, "definitions": {"electron_barrier_eV": "The substrate's conduction edge less the Fermi level.", "hole_barrier_eV": "The Fermi level less the substrate's valence edge.", "work_of_separation_J_per_m2": "The energy to part the interface into two relaxed slabs, with the film still strained.", "shortest_distance_across_A": "The shortest distance between an atom of the substrate and one of the film.", "interface_dipole_eV": "How far joining raises the film's levels against the substrate's, from where a common vacuum level puts them.", "standard_errors": "Rough allowances for tied endings, a field in a slab, charge in r²SCAN's bands or a semimetal's gap on the k-mesh. They aren't statistical, and leave out the method's own error."}, "search": ["the learned potential PET-MAD, with D3's dispersion, relaxed 48 placings of 6 pairs of endings, and has a work of separation of 2.66 J/m² for this one", "BeO(0001)A is made neutral by a partly filled outer plane, and ends, before relaxing and in 4 cells of its face, in Be₃, O₄ at 0.5 Å, Be₄ at 2.2 Å, O₄ at 2.7 Å", "Hf₂Ge ends, before relaxing and in one cell of its face, in Hf, Hf at 0.9 Å, Hf₂Ge₂ at 1.6 Å, Hf at 2.3 Å"], "other_endings": ["in the same DFT with BeO ending in O, Be₄ at 1.7 Å, O₄ at 2.2 Å and Hf₂Ge ending in Hf, Hf₂Ge₂ at 0.7 Å, Hf at 1.4 Å, Hf at 2.3 Å, which ranks 0.29 J/m² behind: electron barrier 3.44 eV, hole barrier 6.15 eV, dipole +0.01 eV and work of separation 2.39 J/m², with a bare ionisation energy of 9.86 eV for BeO, a bare work function of 3.71 eV for Hf₂Ge and Hf–O nearest across (its joined cell's furthest atom, of O, moved 2.58 Å; less sure, for states deep in a bare slab's gap, a rearranged joined cell and a rearranged bare slab)", "in the same DFT with BeO ending in O, Be₄ at 1.7 Å, O₄ at 2.2 Å and Hf₂Ge ending in Hf₂Ge₂, Hf at 0.7 Å, Hf at 1.6 Å, Hf₂Ge₂ at 2.3 Å, which ranks 0.46 J/m² behind: electron barrier 3.68 eV, hole barrier 5.91 eV, dipole −0.17 eV and work of separation 2.38 J/m², with a bare ionisation energy of 9.86 eV for BeO, a bare work function of 3.78 eV for Hf₂Ge and Hf–O nearest across (its joined cell's furthest atom, of O, moved 2.64 Å; less sure, for states deep in a bare slab's gap, a rearranged joined cell and a rearranged bare slab)"], "bonding": "shortest distance across 2.16 Å (Hf–O, the film's atom first); contacts within 1.17 times their covalent radii and 0.7 Å of both atoms' shortest: Hf–O 12.0 per nm² at 2.16–2.71 Å, Ge–Be 4.0 per nm² at 2.44–2.48 Å, Hf–Be 22.0 per nm² at 2.71–3.03 Å", "structure": {"cell_A": [[5.377, 0.0, 0.0], [0.0, 9.314, 0.0], [0.0, 0.0, 46.08]], "symbols": "Be O O O O Be Be Be Be O O O O Be Be Be Be O O O O Be Be Be Be O O O O Be Be Be Be O O O O Be Be Be Be O O O O Be Be Be Be O O O O Be Be Be Be O O O O Be Be Be Be O O O O Be Be Be Be O O O O Be Be Be Be O O O O Be Be Be Be O O O O Be Be Be Be O O O O Be Be Be Be O O O O Be Be Be Be O O O O Be Be Be Be O O O O Be Be Be Be O O O O Be Be Be Be O O O O Be Be Be Hf Hf Ge Ge Hf Hf Hf Hf Ge Ge Hf Hf Hf Hf Ge Ge Hf Hf Hf Hf Ge Ge Hf Hf Hf Hf Ge Ge Hf Hf Hf Hf Ge Ge Hf Hf", "substrate_atoms": 144, "positions_from_the_learned_potential_A": [[4.03, 2.33, 6.78], [4.03, 0.87, 7.35], [2.77, 3.06, 7.35], [1.34, 0.78, 7.5], [5.3, 3.06, 7.35], [1.34, 3.88, 7.74], [2.6, 1.5, 8.0], [4.03, 3.99, 8.0], [0.09, 1.5, 8.0], [1.34, 3.88, 9.49], [2.69, 1.55, 9.61], [4.03, 3.88, 9.61], [5.38, 1.55, 9.61], [4.03, 0.77, 10.11], [2.68, 3.11, 10.11], [1.34, 0.78, 10.14], [0.01, 3.11, 10.11], [4.03, 0.78, 11.76], [2.69, 3.1, 11.76], [1.34, 0.78, 11.76], [-0.0, 3.1, 11.76], [1.34, 3.88, 12.29], [2.69, 1.55, 12.29], [4.03, 3.88, 12.29], [-0.0, 1.55, 12.29], [1.34, 3.88, 13.94], [2.69, 1.55, 13.94], [4.03, 3.88, 13.94], [-0.0, 1.55, 13.94], [4.03, 0.78, 14.48], [2.69, 3.1, 14.48], [1.34, 0.78, 14.48], [-0.0, 3.1, 14.48], [4.03, 0.78, 16.13], [2.69, 3.1, 16.13], [1.34, 0.78, 16.13], [-0.0, 3.1, 16.13], [1.34, 3.88, 16.66], [2.69, 1.55, 16.66], [4.03, 3.88, 16.66], [-0.0, 1.55, 16.66], [1.34, 3.88, 18.31], [2.69, 1.55, 18.31], [4.03, 3.88, 18.31], [-0.0, 1.55, 18.31], [4.03, 0.78, 18.84], [2.69, 3.1, 18.84], [1.34, 0.78, 18.84], [-0.0, 3.1, 18.84], [4.03, 0.78, 20.49], [2.69, 3.1, 20.49], [1.34, 0.78, 20.49], [-0.0, 3.1, 20.49], [1.34, 3.88, 21.02], [2.69, 1.55, 21.02], [4.03, 3.88, 21.02], [-0.0, 1.55, 21.02], [1.33, 3.88, 22.68], [2.7, 1.55, 22.7], [4.02, 3.88, 22.69], [5.37, 1.55, 22.69], [4.05, 0.75, 23.22], [2.66, 3.11, 23.19], [1.34, 0.76, 23.14], [5.37, 3.12, 23.2], [4.05, 0.78, 24.94], [2.66, 3.05, 24.87], [1.36, 0.76, 24.81], [5.28, 3.09, 24.86], [2.68, 1.51, 25.17], [3.93, 3.88, 25.39], [0.0, 1.56, 25.29], [1.35, 6.99, 6.78], [1.34, 5.53, 7.35], [0.08, 7.72, 7.35], [4.03, 5.44, 7.5], [2.61, 7.72, 7.35], [4.03, 8.54, 7.74], [5.28, 6.16, 8.0], [1.34, 8.65, 8.0], [2.78, 6.16, 8.0], [4.03, 8.54, 9.49], [5.38, 6.21, 9.61], [1.34, 8.54, 9.61], [2.69, 6.21, 9.61], [1.34, 5.43, 10.11], [5.37, 7.77, 10.11], [4.03, 5.43, 10.14], [2.7, 7.77, 10.11], [1.34, 5.43, 11.76], [5.38, 7.76, 11.76], [4.03, 5.43, 11.76], [2.69, 7.76, 11.76], [4.03, 8.54, 12.29], [-0.0, 6.21, 12.29], [1.34, 8.54, 12.29], [2.69, 6.21, 12.29], [4.03, 8.54, 13.94], [-0.0, 6.21, 13.94], [1.34, 8.54, 13.94], [2.69, 6.21, 13.94], [1.34, 5.43, 14.48], [5.38, 7.76, 14.48], [4.03, 5.43, 14.48], [2.69, 7.76, 14.48], [1.34, 5.43, 16.13], [5.38, 7.76, 16.13], [4.03, 5.43, 16.13], [2.69, 7.76, 16.13], [4.03, 8.54, 16.66], [-0.0, 6.21, 16.66], [1.34, 8.54, 16.66], [2.69, 6.21, 16.66], [4.03, 8.54, 18.31], [-0.0, 6.21, 18.31], [1.34, 8.54, 18.31], [2.69, 6.21, 18.31], [1.34, 5.43, 18.84], [5.38, 7.76, 18.84], [4.03, 5.43, 18.84], [2.69, 7.76, 18.84], [1.34, 5.43, 20.49], [5.38, 7.76, 20.49], [4.03, 5.43, 20.49], [2.69, 7.76, 20.49], [4.03, 8.54, 21.02], [-0.0, 6.21, 21.02], [1.34, 8.54, 21.02], [2.69, 6.21, 21.02], [4.05, 8.54, 22.71], [5.37, 6.22, 22.7], [1.36, 8.53, 22.7], [2.69, 6.22, 22.7], [1.33, 5.42, 23.17], [0.01, 7.78, 23.23], [4.03, 5.43, 23.16], [2.73, 7.78, 23.23], [1.32, 5.48, 24.82], [0.1, 7.77, 24.93], [4.01, 5.45, 24.87], [2.73, 7.75, 24.93], [5.37, 6.23, 25.29], [1.45, 8.54, 25.32], [2.66, 6.24, 25.23], [4.41, 7.07, 39.1], [4.42, 0.74, 39.1], [1.74, 6.23, 39.3], [1.74, 1.59, 39.3], [0.52, 3.91, 38.47], [1.94, 8.57, 37.79], [3.23, 2.45, 36.93], [3.23, 5.36, 36.94], [0.56, 1.56, 36.96], [0.56, 6.26, 36.96], [4.48, 8.57, 36.28], [0.66, 3.91, 35.39], [1.91, 7.12, 34.65], [1.92, 0.69, 34.66], [4.61, 6.24, 34.66], [4.61, 1.58, 34.66], [3.19, 3.91, 33.97], [4.74, 8.57, 33.09], [0.62, 2.46, 32.38], [0.63, 5.36, 32.39], [3.31, 1.58, 32.39], [3.31, 6.24, 32.39], [1.88, 8.56, 31.68], [3.46, 3.91, 30.83], [4.72, 7.12, 30.08], [4.71, 0.7, 30.08], [2.02, 6.24, 30.11], [2.0, 1.58, 30.15], [0.61, 3.91, 29.39], [2.08, 8.59, 28.58], [3.44, 2.44, 28.02], [3.49, 5.36, 27.93], [0.67, 1.49, 27.63], [0.7, 6.31, 27.67], [4.36, 8.56, 26.63], [1.23, 3.92, 26.32]], "relaxed_positions_A": [[4.03, 2.33, 6.78], [4.03, 0.87, 7.35], [2.77, 3.06, 7.35], [1.34, 0.78, 7.5], [5.3, 3.06, 7.35], [1.34, 3.88, 7.74], [2.6, 1.5, 8.0], [4.03, 3.99, 8.0], [0.09, 1.5, 8.0], [1.34, 3.88, 9.49], [2.69, 1.55, 9.61], [4.03, 3.88, 9.61], [5.38, 1.55, 9.61], [4.03, 0.77, 10.11], [2.68, 3.11, 10.11], [1.34, 0.78, 10.14], [0.01, 3.11, 10.11], [4.03, 0.78, 11.76], [2.69, 3.1, 11.76], [1.34, 0.78, 11.76], [0.0, 3.1, 11.76], [1.34, 3.88, 12.29], [2.69, 1.55, 12.29], [4.03, 3.88, 12.29], [0.0, 1.55, 12.29], [1.34, 3.88, 13.94], [2.69, 1.55, 13.94], [4.03, 3.88, 13.94], [0.0, 1.55, 13.94], [4.03, 0.78, 14.48], [2.69, 3.1, 14.48], [1.34, 0.78, 14.48], [0.0, 3.1, 14.48], [4.03, 0.78, 16.13], [2.69, 3.1, 16.13], [1.34, 0.78, 16.13], [0.0, 3.1, 16.13], [1.34, 3.88, 16.66], [2.69, 1.55, 16.66], [4.03, 3.88, 16.66], [0.0, 1.55, 16.66], [1.34, 3.88, 18.31], [2.69, 1.55, 18.31], [4.03, 3.88, 18.31], [0.0, 1.55, 18.31], [4.03, 0.78, 18.84], [2.69, 3.1, 18.84], [1.34, 0.78, 18.84], [0.0, 3.1, 18.84], [4.03, 0.78, 20.49], [2.69, 3.1, 20.49], [1.34, 0.78, 20.49], [0.0, 3.1, 20.49], [1.34, 3.88, 21.02], [2.69, 1.55, 21.02], [4.03, 3.88, 21.02], [0.0, 1.55, 21.02], [1.33, 3.88, 22.66], [2.7, 1.54, 22.67], [4.01, 3.88, 22.66], [5.37, 1.55, 22.67], [4.04, 0.75, 23.26], [2.66, 3.11, 23.21], [1.34, 0.77, 23.15], [5.36, 3.12, 23.21], [4.05, 0.8, 24.96], [2.66, 3.05, 24.84], [1.35, 0.76, 24.78], [5.28, 3.1, 24.83], [2.67, 1.51, 25.25], [3.94, 3.89, 25.39], [0.01, 1.58, 25.3], [1.35, 6.99, 6.78], [1.34, 5.53, 7.35], [0.08, 7.72, 7.35], [4.03, 5.44, 7.5], [2.61, 7.72, 7.35], [4.03, 8.54, 7.74], [5.28, 6.16, 8.0], [1.34, 8.65, 8.0], [2.78, 6.16, 8.0], [4.03, 8.54, 9.49], [5.38, 6.21, 9.61], [1.34, 8.54, 9.61], [2.69, 6.21, 9.61], [1.34, 5.43, 10.11], [5.37, 7.77, 10.11], [4.03, 5.43, 10.14], [2.7, 7.77, 10.11], [1.34, 5.43, 11.76], [5.38, 7.76, 11.76], [4.03, 5.43, 11.76], [2.69, 7.76, 11.76], [4.03, 8.54, 12.29], [0.0, 6.21, 12.29], [1.34, 8.54, 12.29], [2.69, 6.21, 12.29], [4.03, 8.54, 13.94], [0.0, 6.21, 13.94], [1.34, 8.54, 13.94], [2.69, 6.21, 13.94], [1.34, 5.43, 14.48], [5.38, 7.76, 14.48], [4.03, 5.43, 14.48], [2.69, 7.76, 14.48], [1.34, 5.43, 16.13], [5.38, 7.76, 16.13], [4.03, 5.43, 16.13], [2.69, 7.76, 16.13], [4.03, 8.54, 16.66], [0.0, 6.21, 16.66], [1.34, 8.54, 16.66], [2.69, 6.21, 16.66], [4.03, 8.54, 18.31], [0.0, 6.21, 18.31], [1.34, 8.54, 18.31], [2.69, 6.21, 18.31], [1.34, 5.43, 18.84], [5.38, 7.76, 18.84], [4.03, 5.43, 18.84], [2.69, 7.76, 18.84], [1.34, 5.43, 20.49], [5.38, 7.76, 20.49], [4.03, 5.43, 20.49], [2.69, 7.76, 20.49], [4.03, 8.54, 21.02], [0.0, 6.21, 21.02], [1.34, 8.54, 21.02], [2.69, 6.21, 21.02], [4.04, 8.54, 22.68], [5.37, 6.22, 22.67], [1.35, 8.53, 22.66], [2.69, 6.21, 22.66], [1.33, 5.42, 23.18], [-0.0, 7.78, 23.24], [4.02, 5.43, 23.17], [2.72, 7.77, 23.25], [1.33, 5.48, 24.8], [0.08, 7.77, 24.89], [4.01, 5.45, 24.82], [2.71, 7.75, 24.89], [5.37, 6.24, 25.31], [1.44, 8.53, 25.29], [2.66, 6.25, 25.25], [4.53, 7.08, 39.1], [4.54, 0.75, 39.09], [1.86, 6.24, 39.29], [1.86, 1.6, 39.29], [0.64, 3.93, 38.46], [2.06, 8.58, 37.79], [3.35, 2.47, 36.93], [3.35, 5.38, 36.93], [0.68, 1.58, 36.95], [0.68, 6.27, 36.95], [4.6, 8.58, 36.28], [0.78, 3.92, 35.38], [2.03, 7.13, 34.64], [2.04, 0.71, 34.65], [4.73, 6.26, 34.66], [4.73, 1.59, 34.66], [3.31, 3.92, 33.96], [4.86, 8.58, 33.09], [0.74, 2.47, 32.38], [0.75, 5.37, 32.39], [3.43, 1.59, 32.38], [3.43, 6.25, 32.38], [2.0, 8.58, 31.65], [3.54, 3.92, 30.81], [4.8, 7.13, 30.06], [4.8, 0.72, 30.05], [2.11, 6.25, 30.09], [2.11, 1.6, 30.1], [0.69, 3.92, 29.39], [2.21, 8.58, 28.55], [3.58, 2.49, 27.97], [3.58, 5.36, 27.93], [0.79, 1.51, 27.62], [0.76, 6.32, 27.67], [4.52, 8.6, 26.73], [1.24, 3.93, 26.31]], "largest_force_eV_per_A": 0.054}, "notes_on_the_results": {"warnings": ["The slab of BeO carries a field, by which its levels are put 1.05 eV higher at the interface than in its middle. The values are less sure for that.", "Alone, the slab of BeO has states deep in its gap, as a face that isn't fully reconstructed does. Its bare levels, the dipole and the work may therefore be far from a real surface's, and so may the line-up where the crystals hardly bond."]}, "run_times": ["structure search with the learned potential PET-MAD and D3 (180 atoms): 684 s on 16 vCPUs (AMD EPYC).", "r²SCAN+rVV10 potentials and edges of a bulk crystal in our DFT code (4 atoms): 3 s on 16 vCPUs (AMD EPYC).", "HSE06 band edges of a bulk crystal in our DFT code (4 atoms): 4 s on 16 vCPUs (AMD EPYC).", "r²SCAN+rVV10 relaxation of a slab in our DFT code (180 atoms): 3,246 s on 16 vCPUs (Intel Xeon).", "r²SCAN+rVV10 single point of a slab in our DFT code, 8 runs (36 to 180 atoms): 74 to 792 s each on 16 vCPUs (Intel Xeon).", "r²SCAN+rVV10 relaxation of a slab in our DFT code, 8 runs (36 to 180 atoms): 93 to 2,292 s each on 16 vCPUs (Intel Xeon)."]}